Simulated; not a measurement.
{"formula": "Sr3GaRhO6", "space_group": "R-3c", "property": "effective masses", "method": {"name": "r²SCAN without spin–orbit coupling or phonons, as the bare bands' conductivity masses, averaged over each edge's carriers at 300 K", "program": "The DFT code and BoltzTraP2 26.3.1"}, "notes": ["A carrier's mass is the harmonic mean over directions.", "The distance to the next band is the least at one k-point, among the states within 0.1 eV of the edge.", "Coordinates of k are in the reciprocal axes of the conventional cell.", "The remaining notes are on the crystal's structure and ground state.", "In our tests on compounds of Rh, Ir, Pd, Pt or Au with oxygen or a halogen, the gap in r²SCAN was typically 30 to 50% narrower than HSE06's, which may itself be too wide."], "caution": "Some of these results are doubtful; see the notes after them.", "structure": {"cell": {"a": 9.548, "c": 11.073}, "sites": [["Sr", "18e", 0.3707, 0, 0.25], ["Ga", "6a", 0, 0, 0.25], ["Rh", "6b", 0, 0, 0], ["O", "36f", 0.0196, 0.1681, 0.3765]], "relaxed_in": "r²SCAN", "starting_structure": "a guess, made by putting other elements into another crystal's structure, and relaxing or resizing it with learned potentials"}, "values": {"electron_mass_mₑ": 0.54, "electron_masses_by_direction_mₑ": {"in the ab plane": 0.62, "along c": 0.44}, "electron_density_of_states_mass_mₑ": 0.5, "effective_density_of_conduction_states_at_300_K_per_cm3": 9e+18, "conduction_bottom_at": "Γ", "distance_to_the_next_conduction_band_eV": 0.11, "hole_mass_mₑ": 3.5, "hole_masses_by_direction_mₑ": {"in the ab plane": 10, "along c": 1.5}, "hole_density_of_states_mass_mₑ": 8.1, "effective_density_of_valence_states_at_300_K_per_cm3": 5.8e+20, "valence_top_at": "zone-boundary point k = (0.5, 0.5, 0)", "distance_to_the_next_valence_band_eV": 0.0}, "ground_state": {"method": "r²SCAN", "program": "dft", "energy_above_hull_meV_per_atom": 0, "magnetic_order": "none"}, "notes_on_the_results": {"on_the_method": {"known_error": "We have no test on bands as narrow as its holes', whose masses depend strongly on the functional, and whose real carriers often hop as small polarons."}}, "run_times": {"this_property": ["r²SCAN single point with band energies, 2 runs (22 atoms, 32 k-points): 17 s (bands at 21 k-points) and 18 s (bands at 28 k-points) on 4 vCPUs (AMD EPYC).", "r²SCAN single point with band energies, 4 runs (22 atoms, 32 k-points): from 19 s (bands at 253 k-points) to 40 s (bands at 320 k-points) on 16 vCPUs (AMD EPYC), summing to 1.7 min.", "BoltzTraP2, band interpolation and Boltzmann transport (22 atoms, 10 bands, 442 irreducible k-points): 13 s on 4 vCPUs (Intel Xeon).", "Together these used 30 vCPU-minutes."]}}